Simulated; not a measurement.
{"formula": "W3Te4", "space_group": "R-3", "property": "orbital make-up of the electronic states", "method": {"name": "r²SCAN+rVV10, with Löwdin's projections of the states", "program": "our DFT code", "known_error": "In our tests on 61 crystals, our DFT code and VASP agreed within 0.05 eV on a centre and 1 point on a share nine times in ten, but another choice of orbitals often changes a share by 10 to 60% of itself, and typically moves a centre by 0.1 eV, or by 0.3 for an early metal's d and 0.7 for a metal's p."}, "notes": ["Our DFT code projects the states on free atoms' orbitals, made orthogonal by Löwdin's method, and our own script averages over energy, so counts and shares are approximate.", "A shell's centre is the mean energy of the middle 80% of its filled states, over all its element's atoms, and its marks are the means around their 10% and 90% points. Its count includes its share of the bonds, so a formally empty shell has one too.", "Energies are from the Fermi level, and states are counted down to −17 eV. A shell may have gaps between its marks, so its centre is a mean and needn't be a level. Weight in a distant band can pull a mark far out, and the centre too.", "Densities of states are of both spins, and are converged to about 5%, except beside narrow peaks and in dips. Those at the Fermi level are averaged over about 0.1 eV, so beside a steep edge they take in its tail.", "The rest of the states lies in shells that aren't named, such as most elements' outer s, or in no orbital, as between the atoms. Most metals' empty p shells aren't projected on, so their neighbours' counts and shares take in part of that weight.", "These states are calculated without spin–orbit coupling, which would split Te 5p and W 5d."], "values": {"filled_shells": {"W 5d": {"electrons_per_atom": 5.1, "centre_eV": -2.47, "lower_mark_eV": -5.9, "upper_mark_eV": -0.6}, "Te 5s": {"electrons_per_atom": 1.8, "centre_eV": -11.39, "lower_mark_eV": -12.4, "upper_mark_eV": -7.0}, "Te 5p": {"electrons_per_atom": 4.2, "centre_eV": -3.06, "lower_mark_eV": -5.5, "upper_mark_eV": -0.9}}, "states_at_the_fermi_level_per_eV_per_atom": 0.33, "mean_states_per_eV_per_atom_in_ranges_from_the_fermi_level": {"−1.5 to 0 eV": 0.88, "−0.3 to 0 eV": 0.69, "0 to 0.3 eV": 0.39, "0 to 1.5 eV": 0.19}, "shares_at_the_fermi_level_percent": {"W 5d": 54, "Te 5p": 41, "Te 5s": 2, "the rest": 3}, "states_at_the_fermi_level_per_eV_per_atom_of_its_element": {"W 5d": 0.41, "Te 5s": 0.01, "Te 5p": 0.24}}, "structure": {"cell": {"a": 10.297, "c": 11.748}, "sites": [["W", "18f", 0.0145, 0.1561, 0.4032], ["Te", "6c", 0, 0, 0.2087], ["Te", "18f", 0.0035, 0.3695, 0.2535]], "relaxed_in": "r²SCAN+rVV10", "starting_structure": "a guess, made by putting other elements into another crystal's structure, and relaxing or resizing it with learned potentials"}, "ground_state": {"method": "r²SCAN+rVV10", "program": "our DFT code", "energy_above_hull_meV_per_atom": 43, "magnetic_order": "none"}, "notes_on_the_results": {"notes": ["Within 1.5 eV of the Fermi level the density of states, per eV and atom and averaged over about 0.1 eV, is highest (1.45) at −1.45 eV. It stays above half of that from −2.68 to −0.73 eV, which reaches beyond those 1.5 eV. Unaveraged, it is under 0.002, as in a gap or a very light band, from about +0.72 to +1.67 eV."]}, "run_times": {"this_property": ["Our DFT code, r²SCAN+rVV10 single point with density of states (14 atoms, 5×5×5 k-mesh, 10×10×10 k-mesh for the density of states): 50 s on 16 vCPUs (AMD EPYC)."]}}